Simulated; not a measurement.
{"series": "Paramagnetic pairs with Hf on a site of Ga in β-Ga₂O₃, at the charge +1", "what_changes": "its partner (a small v is a vacancy)", "about": "These values are gathered from the members' own records, and the series may have further members that aren't given here. A pair of members is compared in the methods that have both. The methods disagree on it if two put it in opposite orders, each by more than any stated margin, and it's otherwise too close to tell if one is within that margin. Signs are counted likewise. A percentage is null where the mean size is within the margin. Agreement between methods doesn't show that they're right.", "quantities": [{"quantity": "the principal hyperfine coupling of ⁶⁹Ga, for the shell and along the axis where it's largest in HSE06, in MHz", "methods_and_checks": ["These are calculated by DFT in VASP, in HSE06, a dielectric-dependent PBE0, r²SCAN and PBEsol, all at HSE06's static structure, with no spin–orbit coupling. Even in the hybrids, a small isotropic part can be off by tens of per cent or more for that reason, as each record's tests on radicals show. Each cell has one k-point. For the same spin density a coupling goes as 1/S. Against measured couplings, HSE06's median error in size was 7% for nuclei other than transition-metal guests' own, which passed our check, and 39% for those, which missed it: d³ and d⁵ ions were too small, and the d⁷ and d⁸ ions of Co, Ni and Cu too large."], "members": [{"member": "Be_Ga, S = 1/2", "note": "on site 1 of Ga's 2 kinds (4 O at a mean 1.84 Å in the crystal) and site 2 of Ga's 2 kinds (6 O at a mean 2.00 Å in the crystal)", "HSE06": -47.4, "DD-PBE0": -46.9, "r²SCAN": -48.9, "PBEsol": -52.0}, {"member": "Ca_Ga, S = 1/2", "note": "on site 2 of Ga's 2 kinds (6 O at a mean 2.00 Å in the crystal) and site 2 of Ga's 2 kinds (6 O at a mean 2.00 Å in the crystal)", "HSE06": -76.0, "DD-PBE0": -75.5, "r²SCAN": -76.4, "PBEsol": -57.2}, {"member": "Fe_Ga, S = 5/2", "note": "on site 2 of Ga's 2 kinds (6 O at a mean 2.00 Å in the crystal) and site 2 of Ga's 2 kinds (6 O at a mean 2.00 Å in the crystal)", "HSE06": 7.01, "DD-PBE0": 6.86, "r²SCAN": 8.53, "PBEsol": 11.5}, {"member": "Li_Ga, S = 1", "note": "on site 1 of Ga's 2 kinds (4 O at a mean 1.84 Å in the crystal) and site 2 of Ga's 2 kinds (6 O at a mean 2.00 Å in the crystal)", "HSE06": -41.7, "DD-PBE0": -41.5, "r²SCAN": -42.5, "PBEsol": -37.5}, {"member": "Mg_Ga, S = 1/2", "note": "on site 2 of Ga's 2 kinds (6 O at a mean 2.00 Å in the crystal) and site 2 of Ga's 2 kinds (6 O at a mean 2.00 Å in the crystal)", "HSE06": -79.0, "DD-PBE0": -78.4, "r²SCAN": -78.8, "PBEsol": -59.6}, {"member": "Ti_Ga, S = 1/2", "note": "on site 2 of Ga's 2 kinds (6 O at a mean 2.00 Å in the crystal) and site 2 of Ga's 2 kinds (6 O at a mean 2.00 Å in the crystal); the PAW file's error in its metal's a is large. In PBEsol this coupling differs between the one k-point and a mesh by 26% of the larger.", "HSE06": 119.0, "DD-PBE0": 116.0, "r²SCAN": 163.0, "PBEsol": 107.0}, {"member": "Zn_Ga, S = 1/2", "note": "on site 1 of Ga's 2 kinds (4 O at a mean 1.84 Å in the crystal) and site 2 of Ga's 2 kinds (6 O at a mean 2.00 Å in the crystal)", "HSE06": -65.2, "DD-PBE0": -65.2, "r²SCAN": -66.6, "PBEsol": -53.8}], "agreement": {"margin": 1.0, "all methods": {"on_each_member's_sign": {"agree": 7, "disagree": 0}, "on_each_pair's_order": {"agree": 21, "disagree": 0}}, "DD-PBE0 against HSE06": {"on_each_member's_sign": {"agree": 7, "disagree": 0}, "on_each_pair's_order": {"agree": 21, "disagree": 0}, "mean_difference": -0.193, "mean_absolute_difference_as_percent_of_the_mean_size": 1.1, "mean_absolute_difference_in_changes_between_members_as_percent_of_their_mean_size": 1.6}, "r²SCAN against HSE06": {"on_each_member's_sign": {"agree": 7, "disagree": 0}, "on_each_pair's_order": {"agree": 21, "disagree": 0}, "mean_difference": 5.95, "mean_absolute_difference_as_percent_of_the_mean_size": 11.4, "mean_absolute_difference_in_changes_between_members_as_percent_of_their_mean_size": 18.3}, "PBEsol against HSE06": {"on_each_member's_sign": {"agree": 7, "disagree": 0}, "on_each_pair's_order": {"agree": 21, "disagree": 0}, "mean_difference": 5.96, "mean_absolute_difference_as_percent_of_the_mean_size": 17.2, "mean_absolute_difference_in_changes_between_members_as_percent_of_their_mean_size": 18.9}}}, {"quantity": "the principal hyperfine coupling of ¹⁷O, for the shell and along the axis where it's largest in HSE06, in MHz", "methods_and_checks": ["These are calculated by DFT in VASP, in HSE06, a dielectric-dependent PBE0, r²SCAN and PBEsol, all at HSE06's static structure, with no spin–orbit coupling. Even in the hybrids, a small isotropic part can be off by tens of per cent or more for that reason, as each record's tests on radicals show. Each cell has one k-point. For the same spin density a coupling goes as 1/S. Against measured couplings, HSE06's median error in size was 7% for nuclei other than transition-metal guests' own, which passed our check, and 39% for those, which missed it: d³ and d⁵ ions were too small, and the d⁷ and d⁸ ions of Co, Ni and Cu too large."], "members": [{"member": "Be_Ga, S = 1/2", "note": "on site 1 of Ga's 2 kinds (4 O at a mean 1.84 Å in the crystal) and site 2 of Ga's 2 kinds (6 O at a mean 2.00 Å in the crystal)", "HSE06": -319.0, "DD-PBE0": -322.0, "r²SCAN": -349.0, "PBEsol": -219.0}, {"member": "Ca_Ga, S = 1/2", "note": "on site 2 of Ga's 2 kinds (6 O at a mean 2.00 Å in the crystal) and site 2 of Ga's 2 kinds (6 O at a mean 2.00 Å in the crystal)", "HSE06": -306.0, "DD-PBE0": -311.0, "r²SCAN": -304.0, "PBEsol": -177.0}, {"member": "Fe_Ga, S = 5/2", "note": "on site 2 of Ga's 2 kinds (6 O at a mean 2.00 Å in the crystal) and site 2 of Ga's 2 kinds (6 O at a mean 2.00 Å in the crystal)", "HSE06": -19.3, "DD-PBE0": -19.3, "r²SCAN": -21.3, "PBEsol": -19.2}, {"member": "Li_Ga, S = 1", "note": "on site 1 of Ga's 2 kinds (4 O at a mean 1.84 Å in the crystal) and site 2 of Ga's 2 kinds (6 O at a mean 2.00 Å in the crystal)", "HSE06": -158.0, "DD-PBE0": -160.0, "r²SCAN": -175.0, "PBEsol": -108.0}, {"member": "Mg_Ga, S = 1/2", "note": "on site 2 of Ga's 2 kinds (6 O at a mean 2.00 Å in the crystal) and site 2 of Ga's 2 kinds (6 O at a mean 2.00 Å in the crystal)", "HSE06": -311.0, "DD-PBE0": -315.0, "r²SCAN": -307.0, "PBEsol": -175.0}, {"member": "Ti_Ga, S = 1/2", "note": "on site 2 of Ga's 2 kinds (6 O at a mean 2.00 Å in the crystal) and site 2 of Ga's 2 kinds (6 O at a mean 2.00 Å in the crystal); the PAW file's error in its metal's a is large. In PBEsol this coupling differs between the one k-point and a mesh by 29% of the larger.", "HSE06": 8.71, "DD-PBE0": 8.59, "r²SCAN": 6.01, "PBEsol": 6.0}, {"member": "Zn_Ga, S = 1/2", "note": "on site 1 of Ga's 2 kinds (4 O at a mean 1.84 Å in the crystal) and site 2 of Ga's 2 kinds (6 O at a mean 2.00 Å in the crystal)", "HSE06": -289.0, "DD-PBE0": -295.0, "r²SCAN": -289.0, "PBEsol": -194.0}], "agreement": {"margin": 1.0, "all methods": {"on_each_member's_sign": {"agree": 7, "disagree": 0}, "on_each_pair's_order": {"agree": 18, "disagree": 3}}, "DD-PBE0 against HSE06": {"on_each_member's_sign": {"agree": 7, "disagree": 0}, "on_each_pair's_order": {"agree": 21, "disagree": 0}, "mean_difference": -2.87, "mean_absolute_difference_as_percent_of_the_mean_size": 1.4, "mean_absolute_difference_in_changes_between_members_as_percent_of_their_mean_size": 1.7}, "r²SCAN against HSE06": {"on_each_member's_sign": {"agree": 7, "disagree": 0}, "on_each_pair's_order": {"agree": 21, "disagree": 0}, "mean_difference": -6.53, "mean_absolute_difference_as_percent_of_the_mean_size": 4.1, "mean_absolute_difference_in_changes_between_members_as_percent_of_their_mean_size": 8.3}, "PBEsol against HSE06": {"on_each_member's_sign": {"agree": 7, "disagree": 0}, "on_each_pair's_order": {"agree": 18, "disagree": 3}, "mean_difference": 72.5, "mean_absolute_difference_as_percent_of_the_mean_size": 36.3, "mean_absolute_difference_in_changes_between_members_as_percent_of_their_mean_size": 42.2}}}]}